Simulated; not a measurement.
{"reaction": "SiH(N(CH3)2)3 + CH3OH → SiH(N(CH3)2)2(OCH3) + HN(CH3)2", "what": "Protolysis in the gas: the CH3O of CH3OH takes the place of N(CH3)2 on Si, and that leaves with its H.", "about": "One reaction of two uncharged molecules in the gas. The first is a precursor for atomic layer or chemical vapour deposition, a fragment of one or the product of its earlier exchanges, and the other a co-reactant, etchant, by-product or radical that it may meet. Such reactions run where doses overlap, and are only analogues of those on a surface. The reaction was listed by rule, so the same pair may react faster in another way, and its molecules may never have been made. Each is taken as a monomer, though some, such as BH3 and many of Al's, dimerise. Formulas show which atoms are joined, and no multiple bonds.", "method": {"program": "PySCF 2.15.1, in Gaussian basis sets with density fitting. Elements beyond Kr have scalar-relativistic core potentials, and lighter ones no relativity.", "search": "The learned potential OrbMol-v2 searched each molecule's shapes, conformers and spins. It sought the path from random guesses with the bonds half made, and by drawing the free molecules together, and followed each saddle down on both sides. Isomers of one complex are taken to interconvert freely.", "structures": "The lowest few forms of each molecule and the lowest path's saddles were relaxed in ωB97X-D3(BJ), in def2-TZVP with def2-SVP on C and H. So were that path's intermediates, and the reactants' complex and the deepest one where the potential binds them by over 34 kJ/mol, in one whole spin. That functional also gave the harmonic vibrations (by finite differences), the dipoles, the Mayer bond orders and the Hirshfeld charges, whose free atoms are spherical, spin-restricted Hartree–Fock ones.", "energies": "Single points on those structures in def2-TZVPD, with no counterpoise correction. ωB97M-V is the main method, and each molecule has the spin that is lowest in it. Open shells are unrestricted, and so is a singlet saddle, pair's complex or molecule with a partly filled d shell, where ωB97X-D3(BJ) finds that lower. Those states were tested for stability only in that functional, from which the others start. The d⁰ molecules of Cr, Ru and Os were tested too, unless a doubt says otherwise, but are taken as open shells only where all four functionals prefer that by 8 kJ/mol or more, since exact exchange favours it. Other singlet molecules are restricted and untested. r²SCAN has no exact exchange, and usually puts barriers too low. Spin–orbit coupling is left out, but for the levels of free O, OH and halogen atoms, which are from separate first-order PBE0 runs in our DFT code.", "thermal_terms": "Ideal gases at 1 bar, of rigid rotors with unscaled harmonic vibrations, each in one conformer. The entropy of modes under about 100 cm⁻¹ is damped by Grimme's formula. All the methods share these terms.", "rates": "Transition-state theory from the free reactants over each saddle, with Eckart's tunnelling. That is in series with their meeting, as hard spheres 5 Å across, and with the products' parting, by detailed balance with such a meeting (or for a single product, with its falling apart at kT/h). They're forward rates, in the limit of high pressure, with any complex in a steady state. An error of 10 kJ/mol changes one eightfold at 300 °C. The shared entropies' error can be tenfold too, and isn't in the spread."}, "known_errors": ["Against measurements on small molecules, ωB97M-V missed three of our five marks. Its reaction enthalpies are off by 7 kJ/mol on average (8%) in 27 cases with no transition metal, which passed, and by 20 (24%) in 14 with one, which missed. Its 16 rates of abstraction are off threefold on average, which passed. Its 12 other rates are off twentyfold, and their changes between like cases by 106%, which missed. The worst are its only two of transition metals: Ti(NMe2)4 with NH3 is ten million times too slow, for no known reason, and Fe(CO)4 with H2, which changes spin, 20,000 times too fast. Its 20 activation energies are off by 7 kJ/mol (42%), which missed. In that order CCSD(T), which lacks that Ti case, is off by 6%, 16%, elevenfold, eightfold and 21%. Four more cases have no calculated rate. Nearly all the rates are of silanes and germanes, and none is of Mo, W, Ru, Rh or Ir, nor of an exchange between centres, a silylation, an addition to an oxo or a transfer of O.", "In 47 random cases with a rate, most of them small, a separate search from other random starts gave one over ten times higher in 1 (2%), by 300,000 times, and over ten times lower in 2.", "DFT refines only the potential's lowest saddle for a stage, unless that fails. "], "molecules": {"SiH(N(CH3)2)3": {"spin": "singlet", "reacting_bonds": ["Si–N 1.72 Å, order 1.14"], "charges_e": ["Si +0.41"], "dipole_D": 1.03, "symmetry_number": 3}, "CH3OH": {"spin": "singlet", "reacting_bonds": ["H–O 0.96 Å, order 0.98"], "dipole_D": 1.78, "symmetry_number": 1}, "SiH(N(CH3)2)2(OCH3)": {"spin": "singlet", "reacting_bonds": ["Si–O 1.65 Å, order 1.15"], "charges_e": ["Si +0.44"], "dipole_D": 1.84, "symmetry_number": 1}, "HN(CH3)2": {"spin": "singlet", "reacting_bonds": ["H–N 1.01 Å, order 0.98"], "dipole_D": 1.07, "symmetry_number": 1}}, "reaction_enthalpy_at_298_K_kJ_mol": {"ωB97M-V": -46.8, "PW6B95-D3(BJ)": -49.7, "PBE0-D3(BJ)": -43.3, "r²SCAN-D4": -49.3, "range": "6.4 kJ/mol, 14% of their mean size", "signs": "agree"}, "of_which_zero_point_kJ_mol": 4.8, "reaction_entropy_at_298_K_J_mol_K": 11.7, "ωB97M-V_reaction_free_energy_at_1_bar_kJ_mol": {"100 °C": -51.3, "200 °C": -52.6, "300 °C": -53.8, "400 °C": -55.0}, "paths": [{"whole_spin": "singlet", "tries": 208, "path": "The lowest found. A lower one may exist.", "stages": [{"saddle_between": "the reactants' complex and the products' complex, by descents on the potential, whose saddle is like this one", "imaginary_mode_cm-1": "1030i", "enthalpy_over_the_free_reactants_at_298_K_kJ_mol": {"ωB97M-V": 60.0, "PW6B95-D3(BJ)": 60.9, "PBE0-D3(BJ)": 54.8, "r²SCAN-D4": 49.8, "range": "11.1 kJ/mol, 20% of their mean size", "signs": "agree"}, "of_which_zero_point_kJ_mol": -0.4, "entropy_at_298_K_J_mol_K": -178.9, "parting": ["Si–N 1.87 Å, order 0.78", "H–O 1.24 Å, order 0.45"], "forming": ["Si–O 2.16 Å, order 0.45", "H–N 1.24 Å, order 0.49"], "charge_on_the_first_reactants_atoms_e": 0.09, "structure_Å": "C 0.00 0.00 0.00; H 0.94 0.32 0.46; H 0.24 -0.67 -0.85; H -0.56 -0.59 0.75; N -0.78 1.15 -0.43; C -2.08 0.74 -0.92; H -2.67 1.60 -1.26; H -1.97 0.02 -1.76; H -2.67 0.23 -0.13; Si -0.23 2.75 -0.13; H -0.26 3.48 1.17; N 1.51 2.57 -0.20; C 2.41 3.22 0.72; H 1.85 3.70 1.54; H 3.01 4.01 0.22; H 3.13 2.51 1.16; C 2.19 1.92 -1.29; H 1.47 1.39 -1.94; H 2.92 1.17 -0.93; H 2.75 2.64 -1.93; N -0.55 3.91 -1.57; C 0.29 5.11 -1.50; H 0.26 5.53 -0.49; H -0.08 5.87 -2.21; H 1.34 4.87 -1.74; C -0.59 3.34 -2.92; H -1.22 2.44 -2.92; H 0.42 3.06 -3.27; H -1.02 4.07 -3.62; C -2.86 4.08 0.99; H -3.65 3.44 1.44; H -2.11 4.29 1.78; H -3.33 5.04 0.71; O -2.28 3.45 -0.11; H -1.64 4.02 -1.01"}]}], "rates": {"°C": [100, 200, 300, 400], "log10_rate_constant_cm3_per_molecule_and_s": {"ωB97M-V": [-23.8, -22.0, -20.8, -19.9], "PW6B95-D3(BJ)": [-24.0, -22.1, -20.9, -19.9], "PBE0-D3(BJ)": [-23.1, -21.5, -20.3, -19.5], "r²SCAN-D4": [-22.4, -20.9, -19.9, -19.1], "range": [1.6, 1.2, 1.0, 0.8]}, "ωB97M-V_log10_chance_per_collision": [-14.5, -12.7, -11.5, -10.6], "ωB97M-V_limited_at_300_°C_by": "a saddle", "ωB97M-V_tunnelling_factor_at_the_highest_saddle": [2.1, 1.6, 1.4, 1.2]}, "run_times": ["search over shapes, conformers and spins, with the learned potential OrbMol-v2, 2 runs (25 to 29 atoms): 83 to 94 s each on 16 vCPUs (AMD EPYC).", "ωB97X-D3(BJ) relaxations and vibrations, and single points in four functionals, in PySCF (29 atoms): 1,733 s on 16 vCPUs (AMD EPYC).", "search over shapes, conformers and spins, with the learned potential OrbMol-v2, 2 runs (6 to 10 atoms): 12 to 25 s each on 4 vCPUs (AMD EPYC).", "ωB97X-D3(BJ) relaxations and vibrations, and single points in four functionals, in PySCF, 2 runs (6 to 10 atoms): 31 to 95 s each on 4 vCPUs (AMD EPYC).", "ωB97X-D3(BJ) relaxations and vibrations, and single points in four functionals, in PySCF (25 atoms): 1,790 s on 8 vCPUs (AMD EPYC).", "search for a reaction's path, with the learned potential OrbMol-v2, 2 runs (35 atoms): 1,160 to 2,234 s each on 16 vCPUs (AMD EPYC, Intel Xeon).", "ωB97X-D3(BJ) saddle search and vibrations, and single points in four functionals, in PySCF (35 atoms): 3,940 s on 16 vCPUs (AMD EPYC)."]}